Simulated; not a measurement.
{"material": "Pca2₁ HfO₂(110) on P-4m2 AlGaAs₂(100) [zincblende (110)]", "family": "junctions of semiconductors and insulators", "design": {"substrate": "AlGaAs2", "film": "HfO2 Pca2_1", "fit": 1}, "method": "One abrupt interface between two stoichiometric slabs in vacuum, at 0 K, with the film strained to the substrate. Indices are on the axes of each space group's standard setting. Each crystal was relaxed beforehand in r²SCAN+rVV10 in VASP. The learned potential PET-MAD ranked its faces and endings, and with D3 chose the arrangement, and but for magnetic metals and some other magnets set the film's thinning and inner displacements and each slab's far face, which DFT holds as they are. r²SCAN+rVV10 in our DFT code (PAW, 480 eV, dipole correction) relaxed up to 6 Å on each side of the interface, and the same atoms of each slab alone, for up to three pairs of endings. The values are those of the pair with the highest work of separation less the cost of its two cuts, which is the potential's less what the bare slabs gain in DFT. Band edges are those of the unstrained bulk crystals in HSE06, plus any spin–orbit shift from r²SCAN in VASP, lined up by the atoms' potentials in each slab's middle, and followed to the interface along any field there.", "check_against_measurements": {"summary": "The valence offsets were compared with published measurements on 103 pairs, whatever face was measured, and the conduction offsets on 40, many of them derived from measured gaps. They were 0.91 and 0.93 eV off (root mean square). Half of the valence offsets were within 0.38 eV, but 19 missed by over 1 eV, and the worst by 3.9 eV. Sorted afterwards, those with a face that is said to be made neutral by a partly filled plane, or with a warning of a field, did no better than predicting no change, and those with a gap of over 6 eV were about 1.2 eV off. The work and the dipole are unchecked. About a fifth of the library was added after this comparison: most of its magnets, ordered alloys and semimetals, every crystal of over 24 atoms, and those with Pr, Nd or a noble gas.", "properties": {"valence offset": {"bar": "missed, with a mean error in a change of 0.92 eV, against a bar of 0.35 and 1.76 for predicting no change", "least_change_taken_as_resolved": "0.95 eV"}, "conduction offset": {"bar": "missed, with a mean error in a change of 0.70 eV, against a bar of 0.35 and 1.42 for predicting no change", "least_change_taken_as_resolved": "0.95 eV"}}}, "warnings": ["Under this face, AlGaAs₂'s ordered cell has planes with unlike shares of Ga and Al, where a random alloy's are alike. So its bare levels and the values belong to this ordering and ending, and needn't be the alloy's.", "AlGaAs₂ is a small ordered cell, which stands for a crystal whose mixed atoms are usually disordered. Its gap and band edges may differ from a random one's by a few tenths of an eV.", "Nothing tests how far the two crystals would react in time, or whether this interface could be grown. Other faces, endings or oxygen contents can give very different values."], "caution": "Some of these results are doubtful; see the notes after them.", "substrate": {"formula": "AlGaAs2", "space_group": "P-4m2", "lattice_lengths_A": [3.996, 3.996, 5.672], "face": "(100)", "cells_in_the_ending": 1, "outer_planes_before_relaxing": "AlAs, GaAs at 2.0 Å", "on_the_relaxed_bare_face": "each element's outermost atom lies at a depth of 0.0 Å for As, 0.7 Å for Al and 2.1 Å for Ga", "hse06_gap_eV": 1.75, "r2scan_rvv10_gap_without_spin_orbit_coupling_eV": 1.46, "spin_orbit_coupling_included": true, "bare_ionisation_energy_eV": 5.41, "bare_electron_affinity_eV": 3.66}, "film": {"formula": "HfO2", "space_group": "Pca2_1", "lattice_lengths_A": [5.223, 5.015, 5.037], "face": "(110)", "cells_in_the_ending": 1, "outer_planes_before_relaxing": "O, Hf₂O at 0.6 Å, O₂ at 0.9 Å, HfO₃ at 2.4 Å", "on_the_relaxed_bare_face": "each element's outermost atom lies at a depth of 0.0 Å for O and 0.9 Å for Hf", "note": "The lattice lengths are the unstrained crystal's, and the bare levels the strained film's.", "hse06_gap_eV": 6.04, "r2scan_rvv10_gap_without_spin_orbit_coupling_eV": 4.95, "spin_orbit_coupling_included": true, "bare_ionisation_energy_eV": 7.25, "bare_electron_affinity_eV": 1.2}, "fit": "2 cells of HfO₂(110) on 3 of AlGaAs₂(100), with [1-10] along [011], in 68.0 Å² and 192 atoms; the film is strained by −2.7% and −4.2% in the plane and +2.9% along its normal", "values": {"valence_offset_eV": -3.43, "conduction_offset_eV": 0.86, "work_of_separation_J_per_m2": 1.24, "shortest_distance_across_A": 1.74, "interface_dipole_eV": -1.6, "alignment": "straddling (type I), with the lower conduction edge in AlGaAs₂ and the higher valence edge in AlGaAs₂"}, "standard_errors": {"work_of_separation_J_per_m2": 0.07, "valence_offset_eV": 0.11, "conduction_offset_eV": 0.11, "interface_dipole_eV": 0.17, "shortest_distance_across_A": 0.01}, "definitions": {"valence_offset_eV": "The film's valence edge less the substrate's.", "conduction_offset_eV": "The film's conduction edge less the substrate's.", "work_of_separation_J_per_m2": "The energy to part the interface into two relaxed slabs, with the film still strained.", "shortest_distance_across_A": "The shortest distance between an atom of the substrate and one of the film.", "interface_dipole_eV": "How far joining raises the film's levels against the substrate's, from where a common vacuum level puts them.", "standard_errors": "Rough allowances for tied endings, a field in a slab, charge in r²SCAN's bands or a semimetal's gap on the k-mesh. They aren't statistical, and leave out the method's own error."}, "search": ["the learned potential PET-MAD, with D3's dispersion, relaxed 64 placings of 4 pairs of endings, and has a work of separation of 1.30 J/m² for this one", "AlGaAs₂ ends, before relaxing and in one cell of its face, in AlAs, GaAs at 2.0 Å", "HfO₂ ends, before relaxing and in one cell of its face, in O, Hf₂O at 0.6 Å, O₂ at 0.9 Å, HfO₃ at 2.4 Å", "AlGaAs₂'s indices are on its ordered cell's axes, and its (100) is the (110) face of its parent zincblende"], "other_endings": ["in the same DFT with HfO₂ ending in HfO₃, Hf at 0.4 Å, O at 0.9 Å, O at 1.3 Å, which ranks 0.01 J/m² behind: valence offset −3.65 eV, conduction offset +0.64 eV, dipole −1.26 eV and work of separation 1.39 J/m², with a bare ionisation energy of 7.80 eV for HfO₂ and O–Al nearest across (its joined cell's furthest atom, of O, moved 1.99 Å; less sure, for a rearranged joined cell, a rearranged bare slab and the start of a reaction or of mixing)", "in the same DFT with AlGaAs₂ ending in GaAs, AlAs at 2.0 Å and HfO₂ ending in HfO₃, Hf at 0.4 Å, O at 0.9 Å, O at 1.3 Å, which ranks 0.51 J/m² behind: valence offset −2.55 eV, conduction offset +1.74 eV, dipole −0.26 eV and work of separation 0.89 J/m², with a bare ionisation energy of 5.51 eV for AlGaAs₂, a bare ionisation energy of 7.80 eV for HfO₂ and O–Ga nearest across (its joined cell's furthest atom, of O, moved 1.67 Å; less sure, for a rearranged joined cell, a rearranged bare slab and the start of a reaction or of mixing)", "another pair of endings ties with the first, in this ranking or in the potential's alone, so its values could have come first"], "bonding": "shortest distance across 1.74 Å (O–Al, the film's atom first); contacts within 1.17 times their covalent radii and 0.7 Å of both atoms' shortest: O–Al 2.9 per nm² at 1.74–1.76 Å, Hf–As 2.9 per nm² at 2.68–2.99 Å", "structure": {"cell_A": [[3.996, 5.672, 0.0], [-7.992, 5.672, 0.0], [0.0, 0.0, 56.0]], "symbols": "Ga As Al As Ga As Al As Ga As Al As Ga As Al As Ga As Al As Ga As Al As Ga As Al As Ga As Al As Ga As Al As Ga As Al As Ga As Al As Ga As Al As Ga As Al As Ga As Al As Ga As Al As Ga As Al As Ga As Al As Ga As Al As O Hf Hf O O O O O O Hf Hf O O Hf Hf O O O O O O Hf Hf O O Hf Hf O O O O O O Hf Hf O O Hf Hf O O O O O O Hf Hf O O Hf Hf O O O O O O Hf Hf O O Hf Hf O O O O O O Hf Hf O O Hf Hf O O O O O O Hf Hf O O Hf Hf O O O O O O Hf Hf O O Hf Hf O O O O O O Hf Hf O O Hf Hf O O O O O O Hf Hf O", "substrate_atoms": 72, "positions_from_the_learned_potential_A": [[-4.0, 5.25, 7.32], [-2.0, 9.75, 6.63], [-2.0, 8.52, 8.76], [-4.0, 7.1, 8.88], [-3.99, 5.65, 10.87], [-2.0, 9.89, 10.83], [-2.0, 8.51, 12.85], [-4.0, 7.09, 12.85], [-4.0, 5.67, 14.85], [-2.0, 9.92, 14.85], [-2.0, 8.51, 16.85], [-4.0, 7.09, 16.85], [-4.0, 5.67, 18.85], [-2.0, 9.92, 18.85], [-2.0, 8.51, 20.84], [-4.0, 7.09, 20.84], [-4.0, 5.67, 22.84], [-2.0, 9.92, 22.84], [-2.0, 8.47, 24.82], [-4.01, 7.06, 24.89], [-4.05, 5.63, 26.97], [-2.02, 9.86, 26.78], [-2.1, 8.57, 28.85], [-4.01, 6.95, 29.08], [-4.0, 10.93, 7.32], [1.99, 4.08, 6.63], [2.0, 2.85, 8.76], [-0.0, 1.43, 8.88], [-3.99, 11.33, 10.87], [2.0, 4.22, 10.83], [2.0, 2.84, 12.85], [-0.0, 1.42, 12.85], [0.0, 0.0, 14.85], [2.0, 4.25, 14.85], [2.0, 2.84, 16.85], [-0.0, 1.42, 16.85], [0.0, 0.0, 18.85], [2.0, 4.25, 18.85], [2.0, 2.84, 20.84], [-0.0, 1.42, 20.84], [0.0, 0.0, 22.84], [2.0, 4.25, 22.84], [-6.0, 8.5, 24.83], [-0.01, 1.43, 24.81], [-7.94, 5.66, 26.8], [1.99, 4.28, 26.81], [-6.02, 8.07, 28.34], [0.02, 1.15, 28.89], [-0.0, 5.25, 7.32], [-2.0, 4.08, 6.63], [-2.0, 2.85, 8.76], [-0.0, 7.1, 8.88], [0.0, 5.65, 10.87], [-2.0, 4.22, 10.83], [-2.0, 2.84, 12.85], [-0.0, 7.09, 12.85], [-0.0, 5.67, 14.85], [-2.0, 4.25, 14.85], [-2.0, 2.84, 16.85], [-0.0, 7.09, 16.85], [-0.0, 5.67, 18.85], [-2.0, 4.25, 18.85], [-2.0, 2.84, 20.84], [-0.0, 7.09, 20.84], [-0.0, 5.67, 22.84], [-2.0, 4.25, 22.84], [-2.0, 2.86, 24.86], [0.02, 7.09, 24.83], [-0.01, 5.7, 26.87], [-1.98, 4.29, 26.85], [-1.82, 2.7, 28.69], [-0.0, 7.23, 28.75], [2.45, 5.06, 49.37], [-0.86, 1.09, 48.5], [1.28, 3.81, 48.36], [-0.68, 3.26, 48.47], [1.24, 7.21, 48.2], [1.24, 1.78, 48.4], [0.47, 4.85, 46.81], [3.39, 5.97, 46.75], [-5.5, 9.15, 46.75], [-1.54, 4.17, 46.76], [0.46, 6.96, 46.41], [-1.96, 2.46, 45.81], [0.83, 2.15, 45.56], [1.36, 4.02, 44.89], [-0.68, 1.15, 44.74], [1.31, 6.09, 44.62], [-0.67, 4.32, 44.58], [-4.61, 10.41, 44.55], [-1.46, 2.11, 43.07], [1.58, 3.25, 43.05], [-7.43, 6.47, 43.0], [0.56, 7.16, 42.86], [-1.48, 4.22, 42.71], [0.13, 5.36, 42.13], [2.93, 5.1, 41.77], [-0.53, 1.32, 41.18], [1.39, 4.08, 41.04], [-0.62, 3.37, 40.9], [1.41, 7.27, 40.85], [-6.52, 7.68, 40.83], [0.62, 5.06, 39.35], [-0.33, 0.53, 39.32], [-5.35, 9.42, 39.27], [-1.35, 4.44, 39.14], [0.6, 7.18, 38.99], [-1.79, 2.64, 38.41], [1.02, 2.38, 38.05], [1.55, 4.27, 37.46], [-0.53, 1.36, 37.32], [1.46, 6.32, 37.18], [-0.51, 4.55, 37.13], [-4.44, 10.64, 37.11], [-1.36, 2.25, 35.43], [1.81, 3.49, 35.68], [0.66, 0.98, 35.42], [0.67, 7.34, 35.49], [-1.26, 4.46, 35.25], [0.41, 5.54, 34.62], [3.33, 5.11, 33.86], [-0.25, 1.52, 33.57], [1.47, 4.61, 33.12], [-0.6, 3.56, 33.26], [1.89, 6.89, 32.74], [1.68, 2.55, 33.42], [0.43, 5.17, 31.49], [-7.2, 6.43, 31.93], [2.62, 3.84, 31.41], [-1.51, 4.65, 31.73], [0.48, 7.39, 31.4], [-1.78, 3.26, 30.34], [-1.55, 7.9, 49.37], [-4.85, 3.93, 48.5], [-2.72, 6.65, 48.36], [-4.67, 6.09, 48.47], [-2.76, 10.04, 48.2], [-2.75, 4.62, 48.4], [-3.53, 7.69, 46.81], [-0.6, 8.8, 46.75], [-1.5, 6.31, 46.75], [-5.54, 7.01, 46.76], [-3.54, 9.79, 46.41], [-5.96, 5.3, 45.81], [-3.16, 4.98, 45.56], [-2.64, 6.86, 44.89], [-4.68, 3.98, 44.74], [-2.69, 8.92, 44.62], [-4.66, 7.16, 44.58], [-0.62, 7.57, 44.55], [-5.46, 4.95, 43.07], [-2.41, 6.08, 43.05], [-3.43, 3.63, 43.0], [-3.43, 10.0, 42.86], [-5.47, 7.06, 42.71], [-3.87, 8.2, 42.13], [-1.06, 7.94, 41.77], [-4.53, 4.16, 41.18], [-2.6, 6.92, 41.04], [-4.61, 6.2, 40.9], [-2.59, 10.1, 40.85], [-2.53, 4.85, 40.83], [-3.38, 7.9, 39.35], [-4.33, 3.36, 39.32], [-1.35, 6.58, 39.27], [-5.35, 7.28, 39.14], [-3.4, 10.01, 38.99], [-5.78, 5.48, 38.41], [-2.98, 5.22, 38.05], [-2.45, 7.11, 37.46], [-4.52, 4.19, 37.32], [-2.53, 9.15, 37.18], [-4.5, 7.38, 37.13], [-0.45, 7.8, 37.11], [-5.34, 5.15, 35.61], [-2.06, 6.34, 35.64], [-3.25, 3.84, 35.57], [-3.3, 10.19, 35.4], [-5.36, 7.36, 35.29], [-3.64, 8.32, 34.82], [-0.61, 7.98, 34.06], [-4.3, 4.37, 33.78], [-2.44, 7.29, 33.55], [-4.64, 6.38, 33.41], [-2.27, 9.85, 33.34], [-2.36, 5.23, 33.52], [-3.48, 8.03, 31.99], [-3.62, 3.67, 31.99], [-1.4, 6.77, 31.74], [-5.37, 7.49, 31.76], [-3.39, 10.07, 31.64], [-2.25, 9.71, 30.15]], "relaxed_positions_A": [[-4.0, 5.25, 7.32], [-2.0, 9.75, 6.63], [-2.0, 8.52, 8.76], [-4.0, 7.1, 8.88], [-3.99, 5.65, 10.87], [-2.0, 9.89, 10.83], [-2.0, 8.51, 12.85], [-4.0, 7.09, 12.85], [-4.0, 5.67, 14.85], [-2.0, 9.92, 14.85], [-2.0, 8.51, 16.85], [-4.0, 7.09, 16.85], [-4.0, 5.67, 18.85], [-2.0, 9.92, 18.85], [-2.0, 8.51, 20.84], [-4.0, 7.09, 20.84], [-4.0, 5.67, 22.84], [-2.0, 9.92, 22.84], [-2.0, 8.47, 24.82], [-4.01, 7.06, 24.9], [-4.05, 5.64, 26.96], [-2.02, 9.87, 26.8], [-2.1, 8.57, 28.87], [-4.03, 6.97, 29.12], [-4.0, 10.93, 7.32], [1.99, 4.08, 6.63], [2.0, 2.85, 8.76], [-0.0, 1.43, 8.88], [-3.99, 11.33, 10.87], [2.0, 4.22, 10.83], [2.0, 2.84, 12.85], [0.0, 1.42, 12.85], [0.0, 0.0, 14.85], [2.0, 4.25, 14.85], [2.0, 2.84, 16.85], [0.0, 1.42, 16.85], [0.0, 0.0, 18.85], [2.0, 4.25, 18.85], [2.0, 2.84, 20.84], [0.0, 1.42, 20.84], [0.0, 0.0, 22.84], [2.0, 4.25, 22.84], [-6.0, 8.5, 24.82], [-0.02, 1.43, 24.82], [-7.95, 5.65, 26.79], [1.99, 4.27, 26.83], [-6.04, 8.09, 28.37], [0.01, 1.13, 28.92], [-0.0, 5.25, 7.32], [-2.0, 4.08, 6.63], [-2.0, 2.85, 8.76], [-0.0, 7.1, 8.88], [0.0, 5.65, 10.87], [-2.0, 4.22, 10.83], [-2.0, 2.84, 12.85], [0.0, 7.09, 12.85], [0.0, 5.67, 14.85], [-2.0, 4.25, 14.85], [-2.0, 2.84, 16.85], [0.0, 7.09, 16.85], [0.0, 5.67, 18.85], [-2.0, 4.25, 18.85], [-2.0, 2.84, 20.84], [0.0, 7.09, 20.84], [0.0, 5.67, 22.84], [-2.0, 4.25, 22.84], [-2.0, 2.87, 24.86], [0.02, 7.09, 24.83], [-0.02, 5.69, 26.84], [-2.0, 4.29, 26.87], [-1.84, 2.68, 28.7], [-0.01, 7.21, 28.74], [2.46, 5.07, 49.37], [-0.84, 1.1, 48.5], [1.3, 3.82, 48.36], [-0.66, 3.26, 48.47], [1.25, 7.21, 48.2], [1.26, 1.79, 48.4], [0.48, 4.85, 46.81], [3.41, 5.97, 46.75], [-5.48, 9.15, 46.75], [-1.53, 4.17, 46.76], [0.48, 6.96, 46.41], [-1.94, 2.47, 45.81], [0.85, 2.15, 45.56], [1.38, 4.02, 44.89], [-0.67, 1.15, 44.74], [1.33, 6.09, 44.62], [-0.65, 4.33, 44.58], [-4.59, 10.41, 44.55], [-1.44, 2.11, 43.07], [1.6, 3.25, 43.05], [-7.41, 6.47, 42.99], [0.58, 7.16, 42.86], [-1.46, 4.23, 42.71], [0.15, 5.37, 42.13], [2.95, 5.1, 41.77], [-0.51, 1.33, 41.18], [1.41, 4.08, 41.04], [-0.6, 3.37, 40.9], [1.43, 7.27, 40.85], [-6.51, 7.69, 40.83], [0.64, 5.07, 39.35], [-0.32, 0.53, 39.32], [-5.33, 9.42, 39.27], [-1.34, 4.44, 39.14], [0.62, 7.18, 38.99], [-1.77, 2.64, 38.41], [1.04, 2.38, 38.05], [1.57, 4.28, 37.46], [-0.51, 1.36, 37.32], [1.48, 6.32, 37.18], [-0.49, 4.55, 37.13], [-4.43, 10.64, 37.11], [-1.33, 2.26, 35.45], [1.78, 3.49, 35.69], [0.69, 0.98, 35.42], [0.7, 7.35, 35.49], [-1.24, 4.46, 35.24], [0.41, 5.56, 34.62], [3.33, 5.12, 33.89], [-0.23, 1.52, 33.56], [1.48, 4.63, 33.12], [-0.58, 3.57, 33.26], [1.91, 6.9, 32.75], [1.71, 2.57, 33.43], [0.43, 5.19, 31.5], [-7.17, 6.45, 31.95], [2.63, 3.86, 31.4], [-1.51, 4.65, 31.72], [0.49, 7.39, 31.36], [-1.8, 3.23, 30.38], [-1.53, 7.9, 49.37], [-4.84, 3.93, 48.5], [-2.7, 6.65, 48.36], [-4.65, 6.1, 48.47], [-2.74, 10.05, 48.2], [-2.73, 4.62, 48.4], [-3.51, 7.69, 46.81], [-0.58, 8.8, 46.75], [-1.48, 6.32, 46.75], [-5.52, 7.01, 46.76], [-3.52, 9.8, 46.41], [-5.94, 5.3, 45.81], [-3.15, 4.99, 45.56], [-2.62, 6.86, 44.89], [-4.66, 3.99, 44.74], [-2.67, 8.93, 44.62], [-4.65, 7.16, 44.58], [-0.6, 7.58, 44.55], [-5.44, 4.95, 43.07], [-2.4, 6.09, 43.05], [-3.42, 3.63, 42.99], [-3.42, 10.0, 42.86], [-5.46, 7.06, 42.71], [-3.85, 8.2, 42.13], [-1.04, 7.94, 41.77], [-4.51, 4.16, 41.18], [-2.59, 6.92, 41.04], [-4.6, 6.21, 40.9], [-2.57, 10.11, 40.85], [-2.51, 4.85, 40.83], [-3.36, 7.9, 39.35], [-4.31, 3.37, 39.32], [-1.34, 6.58, 39.27], [-5.33, 7.28, 39.14], [-3.38, 10.01, 38.99], [-5.77, 5.48, 38.41], [-2.96, 5.22, 38.05], [-2.43, 7.11, 37.46], [-4.5, 4.2, 37.32], [-2.52, 9.16, 37.18], [-4.49, 7.39, 37.13], [-0.43, 7.8, 37.11], [-5.31, 5.17, 35.63], [-2.07, 6.33, 35.65], [-3.22, 3.84, 35.59], [-3.27, 10.2, 35.37], [-5.34, 7.37, 35.28], [-3.63, 8.33, 34.84], [-0.64, 8.02, 34.14], [-4.29, 4.38, 33.78], [-2.43, 7.27, 33.56], [-4.61, 6.39, 33.43], [-2.26, 9.91, 33.36], [-2.34, 5.23, 33.52], [-3.48, 8.08, 32.04], [-3.62, 3.65, 32.03], [-1.39, 6.8, 31.77], [-5.34, 7.52, 31.75], [-3.38, 10.09, 31.62], [-2.21, 9.71, 30.18]], "largest_force_eV_per_A": 0.056}, "notes_on_the_results": {"warnings": ["In the slab of HfO₂, the elements' potentials have shifted from the bulk's by amounts that differ by 0.39 eV, and their mean places its edges.", "The joined cell has rearranged, moving an atom of O in HfO₂ by 1.9 Å, and another search could end elsewhere.", "The crystals have begun to react or mix, and the values include that. These atoms have lost at least half of their shortest bonds to their own crystal, and are bonded to the other: 1 O of HfO₂ (from Hf to Al)."]}, "run_times": ["structure search with the learned potential PET-MAD and D3 (192 atoms): 763 s on 16 vCPUs (AMD EPYC).", "r²SCAN+rVV10 potentials and edges of a bulk crystal in our DFT code, 2 runs (4 to 12 atoms): 7 to 10 s each on 16 vCPUs (Intel Xeon).", "HSE06 band edges of a bulk crystal in our DFT code, 2 runs (4 to 12 atoms): 9 to 11 s each on 16 vCPUs (AMD EPYC).", "r²SCAN+rVV10 relaxation of a slab in our DFT code, 8 runs (72 to 192 atoms): 38 to 2,437 s each on 16 vCPUs (Intel Xeon).", "r²SCAN+rVV10 single point of a slab in our DFT code, 7 runs (72 to 192 atoms): 69 to 412 s each on 16 vCPUs (Intel Xeon)."]}